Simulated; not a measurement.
{"material": "P6₃mc AlN(11-20) on Pnma Sr₂Sn(100)", "family": "junctions of semiconductors and insulators", "design": {"substrate": "Sr2Sn", "film": "AlN", "fit": 1}, "method": "One abrupt interface between two stoichiometric slabs in vacuum, at 0 K, with the film strained to the substrate. Indices are on the axes of each space group's standard setting. Each crystal was relaxed beforehand in r²SCAN+rVV10 in VASP. The learned potential PET-MAD ranked its faces and endings, and with D3 chose the arrangement, and but for magnetic metals and some other magnets set the film's thinning and inner displacements and each slab's far face, which DFT holds as they are. r²SCAN+rVV10 in our DFT code (PAW, 480 eV, dipole correction) relaxed up to 6 Å on each side of the interface, and the same atoms of each slab alone, for up to three pairs of endings. The values are those of the pair with the highest work of separation less the cost of its two cuts, which is the potential's less what the bare slabs gain in DFT. Band edges are those of the unstrained bulk crystals in HSE06, plus any spin–orbit shift from r²SCAN in VASP, lined up by the atoms' potentials in each slab's middle, and followed to the interface along any field there.", "check_against_measurements": {"summary": "The valence offsets were compared with published measurements on 103 pairs, whatever face was measured, and the conduction offsets on 40, many of them derived from measured gaps. They were 0.91 and 0.93 eV off (root mean square). Half of the valence offsets were within 0.38 eV, but 19 missed by over 1 eV, and the worst by 3.9 eV. Sorted afterwards, those with a face that is said to be made neutral by a partly filled plane, or with a warning of a field, did no better than predicting no change, and those with a gap of over 6 eV were about 1.2 eV off. The work and the dipole are unchecked. About a fifth of the library was added after this comparison: most of its magnets, ordered alloys and semimetals, every crystal of over 24 atoms, and those with Pr, Nd or a noble gas.", "properties": {"valence offset": {"bar": "missed, with a mean error in a change of 0.92 eV, against a bar of 0.35 and 1.76 for predicting no change", "least_change_taken_as_resolved": "0.95 eV"}, "conduction offset": {"bar": "missed, with a mean error in a change of 0.70 eV, against a bar of 0.35 and 1.42 for predicting no change", "least_change_taken_as_resolved": "0.95 eV"}}}, "warnings": ["Nothing tests how far the two crystals would react in time, or whether this interface could be grown. Other faces, endings or oxygen contents can give very different values."], "substrate": {"formula": "Sr2Sn", "space_group": "Pnma", "lattice_lengths_A": [8.388, 5.35, 10.078], "face": "(100)", "cells_in_the_ending": 1, "outer_planes_before_relaxing": "Sr, Sr at 1.1 Å, Sn₂ at 1.9 Å, Sr at 2.7 Å", "on_the_relaxed_bare_face": "each element's outermost atom lies at a depth of 0.0 Å for Sr and 1.3 Å for Sn", "hse06_gap_eV": 0.53, "r2scan_rvv10_gap_without_spin_orbit_coupling_eV": 0.47, "spin_orbit_coupling_included": true, "bare_ionisation_energy_eV": 2.36, "bare_electron_affinity_eV": 1.83}, "film": {"formula": "AlN", "space_group": "P6_3mc", "lattice_lengths_A": [3.102, 3.102, 4.972], "face": "(11-20)", "cells_in_the_ending": 1, "outer_planes_before_relaxing": "Al₂N₂, Al₂N₂ at 1.6 Å", "on_the_relaxed_bare_face": "each element's outermost atom lies at a depth of 0.0 Å for N and 0.2 Å for Al", "note": "The lattice lengths are the unstrained crystal's, and the bare levels the strained film's.", "hse06_gap_eV": 5.64, "r2scan_rvv10_gap_without_spin_orbit_coupling_eV": 4.88, "spin_orbit_coupling_included": false, "bare_ionisation_energy_eV": 6.87, "bare_electron_affinity_eV": 1.23}, "fit": "2 cells of AlN(11-20) on 1 of Sr₂Sn(100), with [1-100] along [010], in 53.9 Å² and 132 atoms; the film is strained by +1.4% and −0.4% in the plane and −0.1% along its normal", "values": {"valence_offset_eV": -3.33, "conduction_offset_eV": 1.78, "work_of_separation_J_per_m2": 0.92, "shortest_distance_across_A": 2.53, "interface_dipole_eV": 1.18, "alignment": "straddling (type I), with the lower conduction edge in Sr₂Sn and the higher valence edge in Sr₂Sn"}, "standard_errors": {}, "definitions": {"valence_offset_eV": "The film's valence edge less the substrate's.", "conduction_offset_eV": "The film's conduction edge less the substrate's.", "work_of_separation_J_per_m2": "The energy to part the interface into two relaxed slabs, with the film still strained.", "shortest_distance_across_A": "The shortest distance between an atom of the substrate and one of the film.", "interface_dipole_eV": "How far joining raises the film's levels against the substrate's, from where a common vacuum level puts them."}, "search": ["the learned potential PET-MAD, with D3's dispersion, relaxed 32 placings, and has a work of separation of 1.04 J/m² for this one", "Sr₂Sn ends, before relaxing and in one cell of its face, in Sr, Sr at 1.1 Å, Sn₂ at 1.9 Å, Sr at 2.7 Å", "AlN ends, before relaxing and in one cell of its face, in Al₂N₂, Al₂N₂ at 1.6 Å"], "other_endings": [], "bonding": "shortest distance across 2.53 Å (N–Sr, the film's atom first); contacts within 1.17 times their covalent radii and 0.7 Å of both atoms' shortest: N–Sr 5.6 per nm² at 2.53–2.84 Å, Al–Sr 3.7 per nm² at 3.13–3.22 Å", "structure": {"cell_A": [[5.35, 0.0, 0.0], [0.0, 10.078, 0.0], [0.0, 0.0, 56.0]], "symbols": "Sr Sr Sn Sn Sr Sr Sr Sr Sn Sn Sr Sr Sr Sr Sn Sn Sr Sr Sr Sr Sn Sn Sr Sr Sr Sr Sn Sn Sr Sr Sr Sr Sn Sn Sr Sr Al Al N N Al Al N N Al Al N N Al Al N N Al Al N N Al Al N N Al Al N N Al Al N N Al Al N N Al Al N N Al Al N N Al Al N N Al Al N N Al Al N N Al Al N N Al Al N N Al Al N N Al Al N N Al Al N N Al Al N N Al Al N N Al Al N N Al Al N N Al Al N N", "substrate_atoms": 36, "positions_from_the_learned_potential_A": [[1.34, 8.2, 6.62], [1.34, 4.12, 7.1], [4.02, 6.24, 7.89], [1.34, 1.13, 8.34], [4.02, 9.5, 9.05], [4.02, 3.24, 10.03], [1.35, 6.86, 10.48], [1.34, 0.74, 11.65], [4.01, 9.0, 12.42], [1.34, 3.96, 12.44], [4.01, 5.78, 13.22], [4.01, 1.82, 14.35], [1.34, 8.25, 14.71], [1.34, 4.3, 15.84], [4.01, 6.12, 16.62], [1.34, 1.08, 16.64], [4.01, 9.33, 17.42], [4.01, 3.21, 18.55], [1.34, 6.86, 18.9], [1.34, 0.74, 20.03], [4.01, 9.0, 20.81], [1.34, 3.96, 20.83], [4.01, 5.78, 21.61], [4.01, 1.82, 22.74], [1.34, 8.25, 23.1], [1.34, 4.3, 24.23], [4.01, 6.12, 25.01], [1.34, 1.08, 25.03], [3.98, 9.32, 25.88], [4.08, 3.26, 26.98], [1.32, 6.81, 27.44], [1.26, 0.58, 28.47], [3.88, 8.97, 29.18], [1.48, 3.89, 29.22], [3.85, 5.99, 30.35], [3.97, 2.02, 30.72], [4.88, 9.12, 49.21], [3.43, 1.56, 49.21], [5.04, 0.81, 49.38], [3.26, 3.33, 49.38], [2.36, 9.02, 47.91], [0.6, 1.46, 47.91], [2.37, 0.85, 47.87], [0.59, 3.37, 47.87], [5.04, 9.03, 46.3], [3.27, 1.47, 46.3], [5.06, 0.86, 46.32], [3.25, 3.38, 46.32], [2.37, 9.03, 44.77], [0.59, 1.47, 44.77], [2.37, 0.86, 44.77], [0.59, 3.37, 44.77], [5.05, 9.03, 43.22], [3.26, 1.47, 43.22], [5.05, 0.86, 43.22], [3.26, 3.38, 43.22], [2.37, 9.03, 41.67], [0.59, 1.47, 41.67], [2.37, 0.86, 41.67], [0.59, 3.38, 41.67], [5.05, 9.03, 40.12], [3.26, 1.47, 40.12], [5.05, 0.86, 40.12], [3.26, 3.38, 40.12], [2.37, 9.03, 38.57], [0.59, 1.47, 38.57], [2.37, 0.86, 38.57], [0.59, 3.38, 38.57], [5.05, 9.02, 37.03], [3.26, 1.47, 37.05], [5.04, 0.85, 37.04], [3.25, 3.38, 37.0], [2.39, 9.02, 35.44], [0.6, 1.48, 35.57], [2.39, 0.86, 35.48], [0.55, 3.38, 35.48], [5.1, 9.02, 33.88], [3.32, 1.46, 33.97], [5.08, 0.84, 33.99], [3.18, 3.37, 33.85], [2.41, 9.1, 32.27], [0.89, 1.57, 32.81], [2.48, 0.87, 32.41], [0.45, 3.27, 32.43], [4.88, 4.08, 49.21], [3.43, 6.6, 49.21], [5.04, 5.85, 49.38], [3.26, 8.37, 49.38], [2.36, 3.98, 47.91], [0.6, 6.5, 47.91], [2.37, 5.89, 47.87], [0.59, 8.4, 47.87], [5.04, 3.99, 46.3], [3.27, 6.51, 46.3], [5.06, 5.9, 46.32], [3.25, 8.42, 46.32], [2.37, 3.99, 44.77], [0.59, 6.51, 44.77], [2.37, 5.89, 44.77], [0.59, 8.41, 44.77], [5.05, 3.99, 43.22], [3.26, 6.51, 43.22], [5.05, 5.9, 43.22], [3.26, 8.42, 43.22], [2.37, 3.99, 41.67], [0.59, 6.51, 41.67], [2.37, 5.9, 41.67], [0.59, 8.42, 41.67], [5.05, 3.99, 40.12], [3.26, 6.51, 40.12], [5.05, 5.9, 40.12], [3.26, 8.42, 40.12], [2.37, 3.99, 38.57], [0.59, 6.51, 38.57], [2.37, 5.9, 38.57], [0.59, 8.42, 38.57], [5.03, 3.99, 37.04], [3.27, 6.52, 37.04], [5.05, 5.89, 37.02], [3.27, 8.42, 37.0], [2.34, 4.0, 35.47], [0.61, 6.51, 35.52], [2.4, 5.91, 35.46], [0.6, 8.41, 35.47], [4.97, 3.98, 33.92], [3.32, 6.53, 33.93], [5.09, 5.89, 33.91], [3.31, 8.43, 33.85], [2.09, 4.09, 32.4], [0.86, 6.71, 32.69], [2.43, 5.88, 32.42], [0.69, 8.45, 32.4]], "relaxed_positions_A": [[1.34, 8.2, 6.62], [1.34, 4.12, 7.1], [4.02, 6.24, 7.89], [1.34, 1.13, 8.34], [4.02, 9.5, 9.05], [4.02, 3.24, 10.03], [1.35, 6.86, 10.48], [1.34, 0.74, 11.65], [4.01, 9.0, 12.42], [1.34, 3.96, 12.44], [4.01, 5.78, 13.22], [4.01, 1.82, 14.35], [1.34, 8.25, 14.71], [1.34, 4.3, 15.84], [4.01, 6.12, 16.62], [1.34, 1.08, 16.64], [4.01, 9.33, 17.42], [4.01, 3.21, 18.55], [1.34, 6.86, 18.9], [1.34, 0.74, 20.03], [4.01, 9.0, 20.81], [1.34, 3.96, 20.83], [4.01, 5.78, 21.61], [4.01, 1.82, 22.74], [1.34, 8.25, 23.1], [1.34, 4.3, 24.23], [4.01, 6.12, 25.01], [1.34, 1.08, 25.03], [3.97, 9.3, 25.89], [4.05, 3.23, 26.89], [1.32, 6.8, 27.41], [1.24, 0.57, 28.41], [3.84, 8.97, 29.26], [1.5, 3.87, 29.25], [3.83, 5.94, 30.29], [3.97, 2.03, 30.65], [4.9, 9.14, 49.22], [3.45, 1.58, 49.22], [5.07, 0.83, 49.39], [3.29, 3.35, 49.39], [2.38, 9.03, 47.92], [0.63, 1.47, 47.92], [2.4, 0.86, 47.88], [0.61, 3.38, 47.88], [5.07, 9.04, 46.31], [3.29, 1.48, 46.31], [5.08, 0.88, 46.33], [3.28, 3.4, 46.33], [2.39, 9.04, 44.78], [0.62, 1.48, 44.78], [2.4, 0.87, 44.78], [0.61, 3.39, 44.78], [5.07, 9.04, 43.23], [3.29, 1.48, 43.23], [5.07, 0.87, 43.23], [3.29, 3.39, 43.23], [2.4, 9.04, 41.68], [0.61, 1.48, 41.68], [2.4, 0.87, 41.68], [0.61, 3.39, 41.68], [5.07, 9.04, 40.13], [3.29, 1.48, 40.13], [5.07, 0.87, 40.13], [3.29, 3.39, 40.13], [2.4, 9.04, 38.58], [0.61, 1.48, 38.58], [2.4, 0.87, 38.58], [0.61, 3.39, 38.58], [5.08, 9.03, 37.02], [3.29, 1.48, 37.04], [5.07, 0.87, 37.05], [3.27, 3.39, 37.02], [2.43, 9.03, 35.43], [0.63, 1.49, 35.55], [2.42, 0.87, 35.49], [0.57, 3.4, 35.49], [5.14, 9.03, 33.88], [3.34, 1.48, 33.95], [5.11, 0.85, 33.99], [3.2, 3.39, 33.87], [2.47, 9.11, 32.24], [0.89, 1.55, 32.74], [2.5, 0.88, 32.4], [0.46, 3.27, 32.43], [4.9, 4.1, 49.22], [3.45, 6.62, 49.22], [5.07, 5.87, 49.39], [3.29, 8.39, 49.39], [2.38, 3.99, 47.92], [0.63, 6.51, 47.92], [2.4, 5.9, 47.88], [0.61, 8.42, 47.88], [5.07, 4.0, 46.31], [3.29, 6.52, 46.31], [5.08, 5.92, 46.33], [3.28, 8.43, 46.33], [2.39, 4.0, 44.78], [0.62, 6.52, 44.78], [2.4, 5.91, 44.78], [0.61, 8.43, 44.78], [5.07, 4.0, 43.23], [3.29, 6.52, 43.23], [5.07, 5.91, 43.23], [3.29, 8.43, 43.23], [2.4, 4.0, 41.68], [0.61, 6.52, 41.68], [2.4, 5.91, 41.68], [0.61, 8.43, 41.68], [5.07, 4.0, 40.13], [3.29, 6.52, 40.13], [5.07, 5.91, 40.13], [3.29, 8.43, 40.13], [2.4, 4.0, 38.58], [0.61, 6.52, 38.58], [2.4, 5.91, 38.58], [0.61, 8.43, 38.58], [5.06, 4.01, 37.04], [3.29, 6.53, 37.03], [5.08, 5.91, 37.03], [3.29, 8.43, 37.02], [2.37, 4.01, 35.46], [0.64, 6.53, 35.51], [2.43, 5.92, 35.47], [0.64, 8.43, 35.49], [4.99, 3.98, 33.91], [3.35, 6.54, 33.9], [5.12, 5.9, 33.91], [3.35, 8.44, 33.86], [2.12, 4.07, 32.33], [0.88, 6.7, 32.64], [2.46, 5.87, 32.41], [0.76, 8.45, 32.44]], "largest_force_eV_per_A": 0.035}, "run_times": ["structure search with the learned potential PET-MAD and D3 (132 atoms): 444 s on 16 vCPUs (AMD EPYC).", "r²SCAN+rVV10 potentials and edges of a bulk crystal in our DFT code, 2 runs (4 to 12 atoms): 4 to 5 s each on 16 vCPUs (AMD EPYC).", "HSE06 band edges of a bulk crystal in our DFT code, 2 runs (4 to 12 atoms): 8 to 15 s each on 16 vCPUs (Intel Xeon).", "r²SCAN+rVV10 relaxation of a slab in our DFT code, 3 runs (36 to 132 atoms): 34 to 450 s each on 16 vCPUs (AMD EPYC).", "r²SCAN+rVV10 single point of a slab in our DFT code, 3 runs (36 to 132 atoms): 20 to 98 s each on 16 vCPUs (AMD EPYC)."]}